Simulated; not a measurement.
{"formula": "Ra2BrCl3", "space_group": "P-4m2", "property": "orbital make-up of the electronic states", "method": {"name": "r²SCAN+rVV10, with Löwdin's projections of the states", "program": "our DFT code", "known_error": "In our tests on 61 crystals, our DFT code and VASP agreed within 0.05 eV on a centre and 1 point on a share nine times in ten, but another choice of orbitals often changes a share by 10 to 60% of itself, and typically moves a centre by 0.1 eV, or by 0.3 for an early metal's d and 0.7 for a metal's p."}, "notes": ["Our DFT code projects the states on free atoms' orbitals, made orthogonal by Löwdin's method, and our own script averages over energy, so counts and shares are approximate.", "A shell's centre is the mean energy of the middle 80% of its filled states, over all its element's atoms, and its marks are the means around their 10% and 90% points. Its count includes its share of the bonds, so a formally empty shell has one too.", "Energies are from the valence-band top, and states are counted down to −17 eV. A shell may have gaps between its marks, so its centre is a mean and needn't be a level. Weight in a distant band can pull a mark far out, and the centre too.", "The shares of the highest filled and the lowest empty state are means over any states that are degenerate with them. Those within 0.3 eV can differ, since a flatter band nearby can outweigh that state.", "The empty d shell of Ra is projected on for the shares, and not for the counts.", "The d shell of Ra is wide enough to take in part of the neighbours' states, so its weight in the filled states can be too high.", "These states are calculated without spin–orbit coupling, which would split Br 4p.", "The remaining notes are on the crystal's structure and ground state.", "Nearly all the compounds of Ra from which the hull is built are copies of like elements' compounds, so a missing competing phase is likelier than usual.", "The gap of a halide in r²SCAN+rVV10 is typically 25 to 35% too narrow, by our tests.", "With spin–orbit coupling a gap in r²SCAN+rVV10 is usually too narrow, so it needn't be nearer the real one than the gap without."], "caution": "Some of these results are doubtful; see the notes after them.", "structure": {"cell": {"a": 5.355, "c": 7.575}, "sites": [["Ra", "2g", 0, 0.5, 0.2572], ["Br", "1a", 0, 0, 0], ["Cl", "1b", 0.5, 0.5, 0], ["Cl", "1c", 0.5, 0.5, 0.5], ["Cl", "1d", 0, 0, 0.5]], "relaxed_in": "r²SCAN+rVV10", "starting_structure": "a guess, made by putting other elements into another crystal's structure, with its cell estimated from like compounds, by learned potentials and a fit to DFT's volumes"}, "values": {"filled_shells": {"Br 4p": {"electrons_per_atom": 5.8, "centre_eV": -0.67, "lower_mark_eV": -1.6, "upper_mark_eV": -0.1}, "Cl 3p": {"electrons_per_atom": 5.8, "centre_eV": -1.07, "lower_mark_eV": -1.7, "upper_mark_eV": -0.4}}, "shares_within_0.3_eV_of_the_valence_band_top_percent": {"Br 4p": 53, "Cl 3p": 42, "Ra 6d": 2, "the rest": 2}, "shares_within_0.3_eV_of_the_conduction_band_bottom_percent": {"Cl 3p": 1, "the rest": 98}, "shares_of_the_highest_filled_state_percent": {"Br 4p": 51, "Cl 3p": 46, "Ra 6d": 2, "the rest": 1}, "shares_of_the_lowest_empty_state_percent": {"the rest": 100}}, "ground_state": {"method": "r²SCAN+rVV10", "program": "our DFT code", "energy_above_hull_meV_per_atom": 45, "magnetic_order": "none"}, "notes_on_the_results": {"notes": ["The rest of the states lies in shells that aren't named, such as most elements' outer s, or in no orbital, as between the atoms. At the conduction-band bottom it is so large that the named shells are a poor description. Most metals' empty p shells aren't projected on, so their neighbours' counts and shares take in part of that weight."]}, "run_times": {"this_property": ["Our DFT code, r²SCAN+rVV10 single point with density of states, 2 runs (6 atoms, 100 k-points, 968-point k-mesh for the density of states): 19 to 35 s each on 16 vCPUs (Intel Xeon).", "Of these, the runs added for the analysis of the shells (methods run: r²SCAN+rVV10) used 9.3 vCPU-minutes.", "Of these, the runs added for the analysis of the band edges (methods run: r²SCAN+rVV10) used 5.1 vCPU-minutes.", "A calculation may also rest on runs that weren't added for it."]}}